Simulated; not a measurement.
{"formula": "Cu4GeP10", "space_group": "R3m", "property": "effective masses", "method": {"name": "r²SCAN without spin–orbit coupling or phonons, as the bare bands' conductivity masses, averaged over each edge's carriers at 300 K", "program": "The DFT code and BoltzTraP2 26.3.1"}, "notes": ["A carrier's mass is the harmonic mean over directions.", "The distance to the next band is the least at one k-point, among the states within 0.1 eV of the edge.", "Coordinates of k are in the reciprocal axes of the conventional cell."], "caution": "Some of these results are doubtful; see the notes after them.", "values": {"electron_mass_mₑ": 0.23, "electron_masses_by_direction_mₑ": {"in the ab plane": 0.23, "along c": 0.24}, "electron_density_of_states_mass_mₑ": 0.22, "effective_density_of_conduction_states_at_300_K_per_cm3": 2.6e+18, "conduction_bottom_at": "zone-boundary point k = (0, 0, 1.5)", "distance_to_the_next_conduction_band_eV": 0.97, "hole_mass_mₑ": 0.51, "hole_masses_by_direction_mₑ": {"in the ab plane": 0.46, "along c": 0.63}, "hole_density_of_states_mass_mₑ": 0.47, "effective_density_of_valence_states_at_300_K_per_cm3": 8e+18, "valence_top_at": "Γ", "distance_to_the_next_valence_band_eV": 0.08}, "structure": {"cell": {"a": 7.232, "c": 17.896}, "sites": [["Cu", "3a", 0, 0, 0], ["Cu", "9b", 0.1588, 0.8412, 0.2094], ["Ge", "3a", 0, 0, 0.4124], ["P", "3a", 0, 0, 0.8737], ["P", "9b", 0.1629, 0.8371, 0.8326], ["P", "9b", 0.1657, 0.8343, 0.711], ["P", "9b", 0.1704, 0.8296, 0.3331]], "relaxed_in": "r²SCAN", "starting_structure": "a guess, made by putting other elements into another crystal's structure, and relaxing or resizing it with learned potentials"}, "ground_state": {"method": "r²SCAN", "program": "dft", "energy_above_hull_meV_per_atom": 24, "magnetic_order": "none"}, "notes_on_the_results": {"notes": ["The gap of these bands, 0.24 eV, is well under HSE06's with spin–orbit coupling, 0.71, so a light band's mass is probably too light.", "The remaining notes are on the crystal's structure and ground state.", "In r²SCAN, a gap as narrow as this crystal's is often half the real one, or less."], "on_the_method": {"known_error": "These bands' gap is far from HSE06's, which our tests don't cover, and a light band's mass can then be off by a factor of two or more."}}, "run_times": {"this_property": ["r²SCAN single point with band energies (15 atoms, 108 k-points, bands at 32 k-points): 25 s on 4 vCPUs (AMD EPYC).", "r²SCAN single point with band energies, 5 runs (15 atoms, 108 k-points): from 16 s (bands at 115 k-points) to 42 s (bands at 320 k-points) on 16 vCPUs (AMD EPYC), summing to 2.3 min.", "BoltzTraP2, band interpolation and Boltzmann transport (15 atoms, 5 bands, 518 irreducible k-points): 14 s on 4 vCPUs (AMD EPYC).", "Together these used 40 vCPU-minutes."]}}